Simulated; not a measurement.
{"title": "Diffusion of Mg through Ti₂AlC, as an interstitial", "series": ["Guests in Ti₂AlC, between the sites", "Mg in conducting carbides, between the sites"], "method": "Plane-wave PAW DFT in our DFT code, in a neutral periodic cell of the ideal crystal, of fixed size, at 0 K, with no zero-point energy or spin–orbit coupling. The learned potential PET-OMat-S 1.0 proposed starting structures, and gives none of the values. r²SCAN relaxed them with quicker settings: a 2×2×2 k-mesh, a smearing of 0.2 eV, coarser grids, larger cores for a host's late metals, and plane waves that fade out around 390 eV. r²SCAN's energies are single points at those structures, on a 6×6×5 mesh (interpolated from a coarser one) with that cutoff at 390 eV and a search for lower electronic and magnetic states, and are extrapolated from a smearing of 0.1 eV to none. PBEsol, RPBE and optB86b-vdW gave single points on the coarse mesh, with spin only where r²SCAN has moments and with those structures stretched to each one's own lattice, and take r²SCAN's correction for the mesh.", "search": "The potential found 21 forms and tried 96 paths between them. r²SCAN then made 21 relaxations, screened the saddles that could matter by single points, and made 28 climbing-image elastic bands, from bent starts. No saddle's vibrations were calculated. The search lets the guest push out a host atom that stays near, but adds no other defect to the ideal crystal. This is diffusion through the perfect lattice, while in a real film grain boundaries are often much faster.", "definitions": "The migration barrier is the highest saddle of the lowest path found on which the guest can travel without end, over the defect's lowest form. The highest saddle over the guest's own element is the solution energy plus the barrier. The guest comes from hexagonal close-packed Mg. The host's formation energy takes its carbon from diamond. A relaxation volume is by how much the defect would swell the crystal at a fixed shape (which the bulk modulus also assumes), and directions are on the conventional cell's three axes.", "known_errors": "Interstitials' barriers in compounds haven't been checked against measurements. In tests, a final mesh 1.6 times as dense moved 9 barriers by 0.01 eV on average (0.4% of their size, and 0.03 eV at most), and 21 vacancies' formation energies by 0.03 eV on average (1.4% of their size, and 0.13 eV at most). Cells of twice the size moved 14 barriers by 0.09 eV on average (3.0% of their size, and 0.39 eV at most), and 12 vacancies' formation energies by 0.07 eV on average (2.3% of their size, and 0.29 eV at most). VASP in our DFT code's place moved 7 barriers by 0.01 eV on average (0.3% of their size, and 0.02 eV at most), and 4 vacancies' formation energies by 0.01 eV on average (0.3% of their size, and 0.02 eV at most). The search can miss a lower path or form. Of 53 routes that a test searched again, twice as hard and with other potentials, 4 ended with a saddle or a resting form over 0.1 eV lower, and 2 with one that much higher, by up to 23% of the barrier. ", "host": {"name": "Ti₂AlC", "structure": "layered MAX phase", "space_group": "P6_3/mmc (194)", "r²SCAN lattice constants, Å": [3.055, 3.055, 13.717], "r²SCAN bulk modulus, GPa": 147, "supercell": "128 sites, at least 12.22 Å from their images", "formation energy, eV per atom": {"r²SCAN": -0.83, "PBEsol": -0.77, "RPBE": -0.74, "optB86b-vdW": -0.77}, "r²SCAN mean Bader charges, e": {"Ti": 1.45, "Al": -0.82, "C": -2.07}}, "values": {"migration barrier, eV": {"r²SCAN": 0.23, "PBEsol": 0.19, "RPBE": 0.22, "optB86b-vdW": 0.19}, "solution energy, eV": {"r²SCAN": 1.9, "PBEsol": 1.96, "RPBE": 1.88, "optB86b-vdW": 1.88}, "highest saddle over the guest's own element, eV": {"r²SCAN": 2.14, "PBEsol": 2.15, "RPBE": 2.1, "optB86b-vdW": 2.07}, "directions": "That barrier is for travel within the (0 0 1) plane or any equivalent.", "migration barrier in all three dimensions (an upper bound), eV": {"r²SCAN": 7.44, "PBEsol": 7.46, "RPBE": 7.22, "optB86b-vdW": 7.19}, "agreement": "r²SCAN, PBEsol, RPBE and optB86b-vdW put the migration barrier from 0.19 to 0.23 eV, a spread of 17% of r²SCAN's value."}, "rates": {"about": "Each is log₁₀ of a rate in s⁻¹, as ν exp(−E/kT) with that functional's energy. ν is 1.5 THz, the frequency in a sine-shaped well of the limiting hop's r²SCAN height, length and mass. That leaves out the entropy and the number of equivalent hops, which can add two or more decades, and an error of 0.1 eV is 0.75 decades at 400 °C. Where the barrier is under a few kT, this law doesn't hold.", "one interstitial's passages over the highest saddle": {"100 °C": {"r²SCAN": 9.0, "PBEsol": 9.6, "RPBE": 9.2, "optB86b-vdW": 9.7}, "400 °C": {"r²SCAN": 10.4, "PBEsol": 10.7, "RPBE": 10.5, "optB86b-vdW": 10.8}, "800 °C": {"r²SCAN": 11.1, "PBEsol": 11.3, "RPBE": 11.1, "optB86b-vdW": 11.3}}}, "the lowest form, in r²SCAN": {"form": "The guest is on a site of Al, 0.05 Å from its centre. Empty or shared sites: Al (3.0 Å from the guest), Al (5.3 Å from the guest), Al (6.1 Å from the guest). An atom of Al (2.9 Å from the guest) lies off the sites, 2.4 Å from an atom of Al. An atom of Al (4.6 Å from the guest) lies off the sites, 2.4 Å from an atom of Al. An atom of Al (5.2 Å from the guest) lies off the sites, 2.4 Å from an atom of Al. An atom of Al (5.4 Å from the guest) lies off the sites, 2.41 Å from an atom of Al.", "guest's nearest atoms' distances, Å": {"Al": [2.86, 2.87, 2.99, 3.07, 3.1, 3.13], "Ti": [2.91, 2.91, 2.93, 2.93, 2.97, 2.97]}, "guest's moment, μB": 0.0, "relaxation volume, Å³": 17.1, "atoms around the guest (x y z from it, Å)": "Al 1.39 -2.49 0.00; Al -2.06 2.00 0.00; Ti -1.51 0.80 2.36; Ti -1.51 0.80 -2.36; Ti 1.57 0.84 2.32; Ti 1.57 0.84 -2.32; Ti 0.02 -1.81 -2.35; Ti 0.02 -1.81 2.35; Al 1.66 2.49 0.00; Al -1.48 -2.69 0.00; Al 3.10 -0.04 0.00; Al -3.12 -0.32 0.00"}, "the highest saddle, in r²SCAN": {"on a hop in which": "the guest moves 2.83 Å, an atom of Al moves 2.79 Å, an atom of Al moves 1.76 Å and an atom of Al moves 1.7 Å", "guest's nearest atoms' distances, Å": {"Al": [2.41, 2.41, 2.52], "Ti": [2.81, 2.81, 2.86, 2.86, 3.06, 3.06]}, "guest's moment, μB": 0.0, "relaxation volume, Å³": 16.4, "atoms around the guest (x y z from it, Å)": "Al -2.03 1.30 0.00; Al 0.97 -2.21 0.00; Al 1.86 1.70 0.00; Ti -1.50 -0.57 -2.30; Ti -1.50 -0.57 2.30; Ti 1.63 -0.57 -2.27; Ti 1.63 -0.57 2.27; Ti 0.05 2.08 -2.25; Ti 0.05 2.08 2.25; Al -3.00 -1.48 0.00; C 0.07 0.31 -3.40; C 0.07 0.31 3.40"}, "path": {"about": "Energies here are r²SCAN's with the quicker settings, over form A, which is the lowest with the final ones. These hops can be repeated without end, and each round advances the guest by 2.65 Å along [1 2 0] on average.", "forms": {"A": {"energy, eV": 0.0, "form": "The guest is on a site of Al, 0.05 Å from its centre. Empty or shared sites: Al (3.0 Å from the guest), Al (5.3 Å from the guest), Al (6.1 Å from the guest). An atom of Al (2.9 Å from the guest) lies off the sites, 2.4 Å from an atom of Al. An atom of Al (4.6 Å from the guest) lies off the sites, 2.4 Å from an atom of Al. An atom of Al (5.2 Å from the guest) lies off the sites, 2.4 Å from an atom of Al. An atom of Al (5.4 Å from the guest) lies off the sites, 2.41 Å from an atom of Al."}, "B": {"energy, eV": 0.15, "form": "The guest lies off the sites, 0.7 Å from the nearest. Empty or shared site: Al (3.8 Å from the guest). An atom of Al (2.4 Å from the guest) lies off the sites, 2.38 Å from an atom of Al. An atom of Al (4.1 Å from the guest) lies off the sites, 2.4 Å from an atom of Al."}, "C": {"energy, eV": 0.0, "form": "The guest is on a site of Al, 0.09 Å from its centre. Empty or shared sites: Al (3.1 Å from the guest), Al (5.4 Å from the guest). An atom of Al (3.5 Å from the guest) lies off the sites, 2.39 Å from an atom of Al. An atom of Al (3.6 Å from the guest) lies off the sites, 2.38 Å from an atom of Al. An atom of Al (6.0 Å from the guest) lies off the sites, 2.4 Å from an atom of Al."}}, "hops": [{"from": "B", "to": "A", "in which": "the guest moves 2.83 Å, an atom of Al moves 2.79 Å, an atom of Al moves 1.76 Å and an atom of Al moves 1.7 Å", "top, eV": 0.25}, {"from": "A", "to": "A", "in which": "an atom of Al moves 1.15 Å and an atom of Al moves 1.15 Å", "top, eV": 0.07}, {"from": "A", "to": "C", "in which": "an atom of Al moves 1.81 Å", "top, eV": 0.04}, {"from": "C", "to": "B", "in which": "an atom of Al moves 1.2 Å and an atom of Al moves 1.01 Å", "top, eV": 0.16}]}, "run_times": ["r²SCAN relaxation of the perfect supercell, in our DFT code (128 atoms): 74 s on 16 vCPUs (AMD EPYC).", "r²SCAN single points at the full cutoff, on the fine mesh with a search for lower electronic states, and on the coarse mesh, in our DFT code (128 atoms): 352 s on 32 vCPUs (AMD EPYC).", "single points in PBEsol, RPBE, optB86b-vdW, in our DFT code (128 atoms): 175 s on 8 vCPUs (AMD EPYC).", "relaxations of a reference crystal or molecule in each functional, in our DFT code, 10 runs (1 to 8 atoms): 4 to 49 s each on 8 vCPUs (AMD EPYC, Intel Xeon).", "a search for forms and paths with the learned potential PET-OMat-S 1.0, which only proposes structures, 2 runs (129 atoms): 1,218 to 1,230 s each on 8 vCPUs (Intel Xeon).", "a stretch of the search for the lowest path, which is many r²SCAN relaxations and elastic bands, in our DFT code (129 atoms): 885 s on one H100.", "r²SCAN single points at the full cutoff, on the fine mesh with a search for lower electronic states, and on the coarse mesh, in our DFT code, 6 runs (129 atoms): 30 to 44 s each on one H100.", "single points in PBEsol, RPBE, optB86b-vdW, in our DFT code (129 atoms): 56 s on one H100."]}